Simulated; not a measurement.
{"formula": "LaNi5Sn2", "space_group": "Immm", "property": "Bader charges", "method": {"name": "r²SCAN, with Bader's analysis of the density", "program": "our DFT code", "known_error": "In our tests on over 100 crystals, our DFT code's and VASP's mean charges of an element differed by 0.01 e in the median, and by about 0.3 e at most, in perchlorates, where our DFT code's match a calculation with all the electrons."}, "notes": ["Sites are numbered by element in the order of the structure's list, and are given only where an element's atoms differ by 0.05 e or more.", "A Bader charge is not an oxidation state: in a salt it's usually smaller, and in an alloy it also counts how the atoms share the space.", "Our own script averages the atoms' charges, and gives any maximum of the density on a bond between two like atoms of a non-metal or metalloid to those atoms.", "Electrons between the atoms, as in an electride, count as an atom's unless the density has a maximum there.", "The values leave out spin–orbit coupling."], "values": {"mean_charges_e": {"La": 1.48, "Ni": -0.35, "Sn": 0.13}, "charges_of_unlike_sites_e": {"Ni1": -0.23, "Ni2": -0.38}, "mean_basin_volumes_Å3": {"La": 21.1, "Ni": 14.1, "Sn": 20.6}}, "structure": {"cell": {"a": 3.919, "b": 6.438, "c": 10.516}, "sites": [["La", "2a", 0, 0, 0], ["Ni", "2d", 0.5, 0, 0.5], ["Ni", "8l", 0, 0.1836, 0.3856], ["Sn", "4j", 0.5, 0, 0.2611]], "relaxed_in": "r²SCAN", "starting_structure": "a guess, made by putting other elements into a known structure and scaling its cell"}, "ground_state": {"method": "r²SCAN", "program": "our DFT code", "energy_above_hull_meV_per_atom": 148, "magnetic_order": "none"}, "run_times": {"this_property": ["Our DFT code, r²SCAN single point with Bader charges (8 atoms, 800 k-points): 34 s on 4 vCPUs (AMD EPYC)."]}}